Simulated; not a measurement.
{"material": "I4/mcm Co₂B(110) on P2/c LuTaO₄(11-1)", "family": "metals on semiconductors and insulators", "design": {"substrate": "LuTaO4", "film": "Co2B", "fit": 1}, "method": "One abrupt interface between two stoichiometric slabs in vacuum, at 0 K, with the film strained to the substrate. Indices are on the axes of each space group's standard setting. Each crystal was relaxed beforehand in r²SCAN+rVV10 in VASP. The learned potential PET-MAD ranked its faces and endings, and with D3 chose the arrangement, and but for magnetic metals and some other magnets set the film's thinning and inner displacements and each slab's far face, which DFT holds as they are. r²SCAN+rVV10 in our DFT code (PAW, 480 eV, dipole correction) relaxed up to 6 Å on each side of the interface, and the same atoms of each slab alone, for up to three pairs of endings. The values are those of the pair with the highest work of separation less the cost of its two cuts, which is the potential's less what the bare slabs gain in DFT. Band edges are those of the unstrained bulk crystals in HSE06, plus any spin–orbit shift from r²SCAN in VASP, lined up by the atoms' potentials in each slab's middle, and followed to the interface along any field there.", "check_against_measurements": {"summary": "The barriers were compared with published measurements on 249 pairs, whatever face was measured and with a pair's two barriers related by its measured gap, and were 0.45 eV off for electrons and 0.53 for holes (root mean square), with the largest misses on wide gaps. Their differences between two substrates under one metal beat predicting none, though for electrons only narrowly without the gaps of over 5 eV, but those between two metals on one substrate didn't: they were 0.44 eV off against 0.38, though 70% of those measured at 0.2 eV or more had the right sign. The works were compared with those of 62 pairs, mostly from liquid drops on ceramics or glass and then raised by 28% (the median by which the solid metals' calculated surface energies exceed their liquids' measured surface tensions), and were 0.76 J/m² too high on average, most of all on nitrides, SiC and diamond, and their differences were worse than predicting none (1.04 against 0.54 J/m²). The dipole is unchecked. Where two metals' barriers were calculated to differ by 0.65 eV or more, the measured difference was typically a third of that, so a ranking of metals is the calculation's, and may not hold in real contacts. The 25 electron barriers that were calculated at 0.6 eV or less, with 1.5 eV or more for holes, were 0.5 eV too low on average. About a fifth of the library was added after this comparison: most of its magnets, ordered alloys and semimetals, every crystal of over 24 atoms, and those with Pr, Nd or a noble gas. Eleven electron barriers with those metals, seven of them Cr's, were then 0.77 eV off, or 0.43 without Cr on BN, which was 2.2 eV too low. Three more were stopped unfinished.", "properties": {"electron barrier": {"bar": "missed, with an error in a change of substrate of 0.63 eV, against a bar of 0.40 and 1.31 for predicting no change", "least_change_taken_as_resolved": "0.65 eV"}, "hole barrier": {"bar": "missed, with an error in a change of substrate of 0.80 eV, against a bar of 0.40 and 1.71 for predicting no change", "least_change_taken_as_resolved": "0.8 eV"}}, "failed": {"a barrier's change between two metals on one substrate": "an error of 0.44 eV, against a bar of 0.40 and 0.38 for predicting no change", "work of separation": "an error in a change of 1.04 J/m², against a bar of 0.45 and 0.54 for predicting no change"}}, "known_limit": "Against measurements of liquid metals on crystals with a gap, this method's works of separation did worse than predicting no change. They are those of ideal, clean faces, and can be many times the measured ones, above all on diamond, SiC and nitrides. Where our DFT code holds a lanthanide's 4f shell in the core, it uses pslibrary's PAW files with an added f projector. That projector was set by agreement with VASP, so a repeat in VASP isn't wholly independent.", "warnings": ["The 4f electrons of Lu are held in the core, as for a trivalent atom, by pslibrary's PAW files with an added f projector that was set by agreement with VASP.", "Nothing tests how far the two crystals would react in time, or whether this interface could be grown. Other faces, endings or oxygen contents can give very different values."], "substrate": {"formula": "LuTaO4", "space_group": "P2/c", "lattice_lengths_A": [5.021, 5.373, 5.188], "face": "(11-1)", "cells_in_the_ending": 1, "outer_planes_before_relaxing": "O₃, Lu₂TaO at 0.9 Å, TaO at 1.2 Å, O₃ at 2.0 Å", "on_the_relaxed_bare_face": "each element's outermost atom lies at a depth of 0.0 Å for O, 1.1 Å for Ta and 1.1 Å for Lu", "hse06_gap_eV": 5.71, "r2scan_rvv10_gap_without_spin_orbit_coupling_eV": 4.63, "spin_orbit_coupling_included": true, "bare_ionisation_energy_eV": 8.38, "bare_electron_affinity_eV": 2.67}, "film": {"formula": "Co2B", "space_group": "I4/mcm", "lattice_lengths_A": [4.914, 4.914, 4.244], "face": "(110)", "cells_in_the_ending": 1, "outer_planes_before_relaxing": "Co₂, Co at 1.2 Å, B₂ at 1.7 Å, Co at 2.3 Å", "on_the_relaxed_bare_face": "each element's outermost atom lies at a depth of 0.0 Å for Co and 1.6 Å for B", "note": "The lattice lengths are the unstrained crystal's, and the bare levels the strained film's.", "bare_work_function_eV": 4.72}, "fit": "3 cells of Co₂B(110) on 1 of LuTaO₄(11-1), with [1-10] along [101], in 45.0 Å² and 144 atoms; the film is strained by +3.5% and −1.7% in the plane and −1.0% along its normal", "values": {"electron_barrier_eV": 1.86, "hole_barrier_eV": 3.85, "work_of_separation_J_per_m2": 1.5, "shortest_distance_across_A": 1.92, "interface_dipole_eV": 0.19}, "standard_errors": {}, "definitions": {"electron_barrier_eV": "The substrate's conduction edge less the Fermi level.", "hole_barrier_eV": "The Fermi level less the substrate's valence edge.", "work_of_separation_J_per_m2": "The energy to part the interface into two relaxed slabs, with the film still strained.", "shortest_distance_across_A": "The shortest distance between an atom of the substrate and one of the film.", "interface_dipole_eV": "How far joining raises the film's levels against the substrate's, from where a common vacuum level puts them."}, "search": ["the learned potential PET-MAD, with D3's dispersion, relaxed 32 placings of 2 pairs of endings, and has a work of separation of 1.53 J/m² for this one", "LuTaO₄ ends, before relaxing and in one cell of its face, in O₃, Lu₂TaO at 0.9 Å, TaO at 1.2 Å, O₃ at 2.0 Å", "Co₂B ends, before relaxing and in one cell of its face, in Co₂, Co at 1.2 Å, B₂ at 1.7 Å, Co at 2.3 Å", "the potential has no spin, and was given Ni in place of Co", "in the search, ferromagnetic Co₂B kept its bulk's structure throughout"], "other_endings": ["in the same DFT with Co₂B ending in Co, B₂ at 0.6 Å, Co at 1.1 Å, Co₂ at 2.3 Å, which ranks 0.30 J/m² behind: electron barrier 2.01 eV, hole barrier 3.70 eV, dipole −0.03 eV and work of separation 1.11 J/m², with a bare work function of 4.65 eV for Co₂B and Co–O nearest across (its joined cell's furthest atom, of O, moved 0.76 Å)"], "bonding": "shortest distance across 1.92 Å (Co–O, the film's atom first); contacts within 1.17 times their covalent radii and 0.7 Å of both atoms' shortest: Co–O 8.9 per nm² at 1.92–2.10 Å, Co–Ta 4.4 per nm² at 2.67–2.71 Å, Co–Lu 2.2 per nm² at 3.10 Å", "structure": {"cell_A": [[6.843, 0.0, 0.0], [3.296, 6.574, 0.0], [0.0, 0.0, 46.08]], "symbols": "O O O O Ta Lu Lu Ta O O O O O O O O Ta Lu Lu Ta O O O O O O O O Ta Lu Lu Ta O O O O O O O O Ta Lu Lu Ta O O O O O O O O Ta Lu Lu Ta O O O O O O O O Ta Lu Lu Ta O O O O Co B B Co Co Co Co B B Co Co Co Co B B Co Co Co Co B B Co Co Co Co B B Co Co Co Co B B Co Co Co Co B B Co Co Co Co B B Co Co Co Co B B Co Co Co Co B B Co Co Co Co B B Co Co Co Co B B Co Co Co", "substrate_atoms": 72, "positions_from_the_learned_potential_A": [[7.76, 4.82, 7.08], [4.66, 5.22, 7.46], [6.68, 1.03, 7.37], [2.68, 1.46, 7.78], [6.41, 4.19, 8.2], [4.73, 0.65, 8.23], [2.92, 3.73, 8.29], [1.23, 0.35, 8.3], [4.98, 2.84, 8.23], [7.73, 3.22, 9.15], [6.37, 5.77, 9.25], [9.62, 5.78, 9.27], [1.15, 0.76, 10.28], [4.71, 0.95, 10.42], [3.2, 3.27, 10.47], [5.94, 3.73, 11.09], [9.62, 6.28, 11.17], [7.99, 2.81, 11.29], [6.19, 5.98, 11.43], [4.57, 2.56, 11.53], [8.24, 5.09, 11.61], [4.16, 5.5, 12.17], [6.22, 1.35, 12.3], [2.9, 1.42, 12.4], [4.44, 3.03, 13.44], [7.97, 3.1, 13.53], [6.45, 5.5, 13.64], [9.25, 5.91, 14.23], [2.78, 1.9, 14.31], [4.43, 5.04, 14.41], [6.21, 1.59, 14.53], [7.85, 4.73, 14.62], [1.38, 0.72, 14.7], [4.18, 1.13, 15.29], [2.67, 3.54, 15.4], [6.19, 3.6, 15.49], [7.74, 5.21, 16.53], [4.42, 5.28, 16.63], [6.45, 1.11, 16.74], [2.41, 1.52, 17.33], [6.08, 4.08, 17.4], [4.43, 0.65, 17.5], [2.66, 3.77, 17.62], [1.01, 0.34, 17.72], [4.68, 2.9, 17.79], [7.48, 3.31, 18.38], [5.97, 5.72, 18.5], [9.49, 5.78, 18.59], [0.91, 0.8, 19.64], [4.4, 0.87, 19.78], [2.93, 3.33, 19.86], [5.7, 3.73, 20.41], [9.39, 6.26, 20.5], [7.73, 2.84, 20.61], [5.98, 5.98, 20.75], [4.33, 2.55, 20.8], [8.01, 5.09, 20.95], [3.92, 5.53, 21.55], [6.0, 1.33, 21.58], [2.55, 1.47, 21.71], [4.27, 2.98, 22.69], [7.58, 3.08, 22.91], [6.27, 5.6, 23.0], [8.94, 6.03, 23.76], [2.49, 1.97, 23.59], [4.2, 5.08, 23.7], [5.91, 1.68, 23.81], [7.58, 4.71, 24.05], [1.11, 0.86, 24.36], [3.9, 1.25, 24.6], [2.56, 3.68, 24.41], [5.79, 3.75, 24.81], [2.29, 3.59, 39.0], [7.4, 4.69, 38.44], [7.44, 2.5, 38.44], [5.71, 3.59, 37.88], [3.44, 3.59, 36.72], [7.98, 3.59, 36.72], [5.71, 3.59, 35.56], [7.44, 2.5, 35.0], [7.4, 4.69, 35.0], [2.29, 3.59, 34.43], [6.86, 3.59, 33.27], [4.56, 3.59, 33.27], [2.29, 3.59, 32.12], [7.4, 4.69, 31.55], [7.44, 2.5, 31.55], [5.71, 3.59, 30.99], [3.44, 3.59, 29.83], [7.98, 3.59, 29.83], [5.71, 3.59, 28.67], [7.44, 2.5, 28.11], [7.4, 4.69, 28.11], [2.29, 3.59, 27.55], [6.86, 3.59, 26.39], [4.56, 3.59, 26.39], [5.67, 5.78, 39.0], [0.64, 0.31, 38.44], [3.98, 4.69, 38.44], [9.09, 5.78, 37.88], [6.82, 5.78, 36.72], [4.52, 5.78, 36.72], [9.09, 5.78, 35.56], [3.98, 4.69, 35.0], [0.64, 0.31, 35.0], [5.67, 5.78, 34.43], [3.4, 5.78, 33.27], [7.94, 5.78, 33.27], [5.67, 5.78, 32.12], [0.64, 0.31, 31.55], [3.98, 4.69, 31.55], [9.09, 5.78, 30.99], [6.82, 5.78, 29.83], [4.52, 5.78, 29.83], [9.09, 5.78, 28.67], [3.98, 4.69, 28.11], [0.64, 0.31, 28.11], [5.67, 5.78, 27.55], [3.4, 5.78, 26.39], [7.94, 5.78, 26.39], [5.75, 1.4, 39.0], [4.02, 2.5, 38.44], [4.06, 0.31, 38.44], [2.33, 1.4, 37.88], [6.9, 1.4, 36.72], [4.6, 1.4, 36.72], [2.33, 1.4, 35.56], [4.06, 0.31, 35.0], [4.02, 2.5, 35.0], [5.75, 1.4, 34.43], [3.48, 1.4, 33.27], [1.18, 1.4, 33.27], [5.75, 1.4, 32.12], [4.02, 2.5, 31.55], [4.06, 0.31, 31.55], [2.33, 1.4, 30.99], [6.9, 1.4, 29.83], [4.6, 1.4, 29.83], [2.33, 1.4, 28.67], [4.06, 0.31, 28.11], [4.02, 2.5, 28.11], [5.75, 1.4, 27.55], [3.48, 1.4, 26.39], [1.18, 1.4, 26.39]], "relaxed_positions_A": [[7.76, 4.82, 7.08], [4.66, 5.22, 7.46], [6.68, 1.03, 7.37], [2.68, 1.46, 7.78], [6.41, 4.19, 8.2], [4.73, 0.65, 8.23], [2.92, 3.73, 8.29], [1.23, 0.35, 8.3], [4.98, 2.84, 8.23], [7.73, 3.22, 9.15], [6.37, 5.77, 9.25], [9.62, 5.78, 9.27], [1.15, 0.76, 10.28], [4.71, 0.95, 10.42], [3.2, 3.27, 10.47], [5.94, 3.73, 11.09], [9.62, 6.28, 11.17], [7.99, 2.81, 11.29], [6.19, 5.98, 11.43], [4.57, 2.56, 11.53], [8.24, 5.09, 11.61], [4.16, 5.5, 12.17], [6.22, 1.35, 12.3], [2.9, 1.42, 12.4], [4.44, 3.03, 13.44], [7.97, 3.1, 13.53], [6.45, 5.5, 13.64], [9.25, 5.91, 14.23], [2.78, 1.9, 14.31], [4.43, 5.04, 14.41], [6.21, 1.59, 14.53], [7.85, 4.73, 14.62], [1.38, 0.72, 14.7], [4.18, 1.13, 15.29], [2.67, 3.54, 15.4], [6.19, 3.6, 15.49], [7.74, 5.21, 16.53], [4.42, 5.28, 16.63], [6.45, 1.11, 16.74], [2.41, 1.52, 17.33], [6.08, 4.08, 17.4], [4.43, 0.65, 17.5], [2.66, 3.77, 17.62], [1.01, 0.34, 17.72], [4.68, 2.9, 17.79], [7.48, 3.31, 18.38], [5.97, 5.72, 18.5], [9.49, 5.78, 18.59], [0.9, 0.81, 19.63], [4.4, 0.85, 19.74], [2.92, 3.32, 19.83], [5.73, 3.72, 20.39], [9.39, 6.25, 20.5], [7.74, 2.83, 20.61], [5.99, 5.96, 20.75], [4.34, 2.54, 20.77], [8.01, 5.07, 20.95], [3.94, 5.53, 21.54], [5.98, 1.3, 21.58], [2.55, 1.45, 21.65], [4.29, 2.97, 22.64], [7.54, 3.02, 22.88], [6.26, 5.58, 22.96], [8.93, 6.05, 23.88], [2.49, 1.96, 23.54], [4.22, 5.09, 23.68], [5.89, 1.68, 23.8], [7.59, 4.68, 24.03], [1.11, 0.78, 24.25], [3.88, 1.29, 24.57], [2.59, 3.71, 24.27], [5.74, 3.73, 24.76], [2.29, 3.61, 38.97], [7.4, 4.71, 38.41], [7.44, 2.52, 38.41], [5.71, 3.61, 37.84], [3.44, 3.61, 36.68], [7.98, 3.61, 36.68], [5.71, 3.61, 35.53], [7.44, 2.52, 34.96], [7.4, 4.71, 34.96], [2.29, 3.61, 34.4], [6.86, 3.61, 33.24], [4.55, 3.61, 33.24], [2.29, 3.61, 32.08], [7.4, 4.71, 31.52], [7.44, 2.52, 31.52], [5.71, 3.61, 30.98], [3.45, 3.6, 29.8], [7.96, 3.62, 29.79], [5.72, 3.6, 28.62], [7.45, 2.48, 28.04], [7.4, 4.67, 28.06], [2.27, 3.6, 27.47], [6.88, 3.61, 26.37], [4.54, 3.66, 26.38], [5.67, 5.8, 38.97], [0.64, 0.33, 38.41], [3.98, 4.71, 38.41], [9.09, 5.8, 37.84], [6.82, 5.8, 36.68], [4.51, 5.8, 36.68], [9.09, 5.8, 35.53], [3.98, 4.71, 34.96], [0.64, 0.33, 34.96], [5.67, 5.8, 34.4], [3.4, 5.8, 33.24], [7.93, 5.8, 33.24], [5.67, 5.8, 32.08], [0.64, 0.33, 31.52], [3.98, 4.71, 31.52], [9.09, 5.8, 30.99], [6.83, 5.8, 29.79], [4.49, 5.81, 29.78], [9.07, 5.8, 28.65], [3.98, 4.65, 28.08], [0.64, 0.41, 28.07], [5.67, 5.8, 27.5], [3.36, 5.82, 26.56], [7.9, 5.87, 26.44], [5.75, 1.42, 38.97], [4.02, 2.52, 38.41], [4.06, 0.33, 38.41], [2.33, 1.42, 37.84], [6.9, 1.42, 36.68], [4.6, 1.42, 36.68], [2.33, 1.42, 35.53], [4.06, 0.33, 34.96], [4.02, 2.52, 34.96], [5.75, 1.42, 34.4], [3.48, 1.42, 33.24], [1.17, 1.42, 33.24], [5.75, 1.42, 32.08], [4.02, 2.52, 31.52], [4.06, 0.33, 31.52], [2.33, 1.42, 30.98], [6.92, 1.42, 29.81], [4.58, 1.44, 29.81], [2.31, 1.43, 28.64], [4.04, 0.41, 28.11], [4.01, 2.5, 28.06], [5.76, 1.43, 27.49], [3.48, 1.41, 26.44], [1.15, 1.35, 26.27]], "largest_force_eV_per_A": 0.066}, "run_times": ["structure search with the learned potential PET-MAD and D3 (144 atoms): 288 s on 16 vCPUs (AMD EPYC).", "r²SCAN+rVV10 potentials and edges of a bulk crystal in our DFT code (12 atoms): 5 s on 16 vCPUs (AMD EPYC).", "HSE06 band edges of a bulk crystal in our DFT code (12 atoms): 39 s on 16 vCPUs (AMD EPYC).", "r²SCAN+rVV10 relaxation of a slab in our DFT code, 7 runs (72 to 144 atoms): 1,308 to 16,396 s each on 16 vCPUs (Intel Xeon).", "r²SCAN+rVV10 single point of a slab in our DFT code, 2 runs (144 atoms): 2,470 to 16,024 s each on 60 vCPUs (Intel Xeon).", "r²SCAN+rVV10 single point of a slab in our DFT code (72 atoms): 252 s on 16 vCPUs (Intel Xeon).", "r²SCAN+rVV10 relaxation of a slab in our DFT code, 2 runs (72 atoms): 264 to 2,724 s each on 16 vCPUs (Intel Xeon).", "r²SCAN+rVV10 single point of a slab in our DFT code, 2 runs (72 atoms): 582 to 736 s each on 16 vCPUs (Intel Xeon)."]}